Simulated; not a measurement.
{"material": "P6₃/mmc Al₅C₃N(0001) on Cmc2₁ BaZnF₄(010)", "family": "junctions of semiconductors and insulators", "design": {"substrate": "BaZnF4", "film": "Al5C3N", "fit": 1}, "method": "One abrupt interface between two stoichiometric slabs in vacuum, at 0 K, with the film strained to the substrate. Indices are on the axes of each space group's standard setting. Each crystal was relaxed beforehand in r²SCAN+rVV10 in VASP. The learned potential PET-MAD ranked its faces and endings, and with D3 chose the arrangement, and but for magnetic metals and some other magnets set the film's thinning and inner displacements and each slab's far face, which DFT holds as they are. r²SCAN+rVV10 in our DFT code (PAW, 480 eV, dipole correction) relaxed up to 6 Å on each side of the interface, and the same atoms of each slab alone, for up to three pairs of endings. The values are those of the pair with the highest work of separation less the cost of its two cuts, which is the potential's less what the bare slabs gain in DFT. Band edges are those of the unstrained bulk crystals in HSE06, plus any spin–orbit shift from r²SCAN in VASP, lined up by the atoms' potentials in each slab's middle, and followed to the interface along any field there.", "check_against_measurements": {"summary": "The valence offsets were compared with published measurements on 103 pairs, whatever face was measured, and the conduction offsets on 40, many of them derived from measured gaps. They were 0.91 and 0.93 eV off (root mean square). Half of the valence offsets were within 0.38 eV, but 19 missed by over 1 eV, and the worst by 3.9 eV. Sorted afterwards, those with a face that is said to be made neutral by a partly filled plane, or with a warning of a field, did no better than predicting no change, and those with a gap of over 6 eV were about 1.2 eV off. The work and the dipole are unchecked. About a fifth of the library was added after this comparison: most of its magnets, ordered alloys and semimetals, every crystal of over 24 atoms, and those with Pr, Nd or a noble gas.", "properties": {"valence offset": {"bar": "missed, with a mean error in a change of 0.92 eV, against a bar of 0.35 and 1.76 for predicting no change", "least_change_taken_as_resolved": "0.95 eV"}, "conduction offset": {"bar": "missed, with a mean error in a change of 0.70 eV, against a bar of 0.35 and 1.42 for predicting no change", "least_change_taken_as_resolved": "0.95 eV"}}}, "known_limit": "Our DFT code often warns that a k-mesh, which is shifted off Γ, lacks the crystal's symmetry. For 107 bulk crystals with that warning, the HSE06 gaps were within 0.1 eV of VASP's. Its effect on the slabs is untested.", "warnings": ["Nothing tests how far the two crystals would react in time, or whether this interface could be grown. Other faces, endings or oxygen contents can give very different values."], "substrate": {"formula": "BaZnF4", "space_group": "Cmc2_1", "lattice_lengths_A": [4.213, 14.326, 5.765], "face": "(010)", "cells_in_the_ending": 1, "outer_planes_before_relaxing": "F, F at 0.4 Å, Ba at 0.8 Å, ZnF at 1.7 Å", "on_the_relaxed_bare_face": "each element's outermost atom lies at a depth of 0.0 Å for F, 0.9 Å for Ba and 1.4 Å for Zn", "hse06_gap_eV": 7.17, "r2scan_rvv10_gap_without_spin_orbit_coupling_eV": 5.39, "spin_orbit_coupling_included": true, "bare_ionisation_energy_eV": 9.11, "bare_electron_affinity_eV": 1.95}, "film": {"formula": "Al5C3N", "space_group": "P6_3/mmc", "lattice_lengths_A": [3.322, 3.322, 20.757], "face": "(0001)", "cells_in_the_ending": 1, "outer_planes_before_relaxing": "AlC, Al at 2.2 Å", "on_the_relaxed_bare_face": "each element's outermost atom lies at a depth of 0.0 Å for Al, 0.3 Å for C and 8.4 Å for N", "note": "The lattice lengths are the unstrained crystal's, and the bare levels the strained film's.", "hse06_gap_eV": 2.3, "r2scan_rvv10_gap_without_spin_orbit_coupling_eV": 1.8, "spin_orbit_coupling_included": false, "bare_ionisation_energy_eV": 4.53, "bare_electron_affinity_eV": 2.23}, "fit": "8 cells of Al₅C₃N(0001) on 3 of BaZnF₄(010), with [1-100] along [001], in 72.9 Å² and 252 atoms; the film is strained by +0.2% and −4.9% in the plane and +1.1% along its normal", "values": {"valence_offset_eV": 5.71, "conduction_offset_eV": 0.84, "work_of_separation_J_per_m2": 0.6, "shortest_distance_across_A": 1.97, "interface_dipole_eV": 1.12, "alignment": "staggered (type II), with the lower conduction edge in BaZnF₄ and the higher valence edge in Al₅C₃N"}, "standard_errors": {"valence_offset_eV": 0.23, "conduction_offset_eV": 0.23, "interface_dipole_eV": 0.01, "shortest_distance_across_A": 0.04}, "definitions": {"valence_offset_eV": "The film's valence edge less the substrate's.", "conduction_offset_eV": "The film's conduction edge less the substrate's.", "work_of_separation_J_per_m2": "The energy to part the interface into two relaxed slabs, with the film still strained.", "shortest_distance_across_A": "The shortest distance between an atom of the substrate and one of the film.", "interface_dipole_eV": "How far joining raises the film's levels against the substrate's, from where a common vacuum level puts them.", "standard_errors": "Rough allowances for tied endings, a field in a slab, charge in r²SCAN's bands or a semimetal's gap on the k-mesh. They aren't statistical, and leave out the method's own error."}, "search": ["the learned potential PET-MAD, with D3's dispersion, relaxed 32 placings of 2 pairs of endings, and has a work of separation of 0.87 J/m² for this one", "BaZnF₄ ends, before relaxing and in one cell of its face, in F, F at 0.4 Å, Ba at 0.8 Å, ZnF at 1.7 Å", "Al₅C₃N ends, before relaxing and in one cell of its face, in AlC, Al at 2.2 Å"], "other_endings": ["in the same DFT with Al₅C₃N ending in AlN, AlC at 2.1 Å, which ranks 0.00 J/m² behind: valence offset +5.25 eV, conduction offset +0.39 eV, dipole +1.11 eV and work of separation 0.60 J/m², with a bare ionisation energy of 4.97 eV for Al₅C₃N and Al–F nearest across (its joined cell's furthest atom, of Al, moved 0.37 Å)", "another pair of endings ties with the first, in this ranking or in the potential's alone, so its values could have come first"], "bonding": "shortest distance across 1.97 Å (Al–F, the film's atom first); contacts within 1.17 times their covalent radii and 0.7 Å of both atoms' shortest: Al–F 4.1 per nm² at 1.97–2.03 Å, C–Ba 1.4 per nm² at 3.00 Å, Al–Ba 4.1 per nm² at 3.45–3.48 Å", "structure": {"cell_A": [[0.0, 5.765, 0.0], [-12.638, 0.0, 0.0], [0.0, 0.0, 56.0]], "symbols": "F F Ba Zn F F F F Zn Ba F F F F Ba Zn F F F F Zn Ba F F F F Ba Zn F F F F Zn Ba F F F F Ba Zn F F F F Zn Ba F F F F Ba Zn F F F F Zn Ba F F F F Ba Zn F F F F Zn Ba F F F F Ba Zn F F F F Zn Ba F F F F Ba Zn F F F F Zn Ba F F F F Ba Zn F F F F Zn Ba F F Al N Al C Al C Al C Al Al N Al C Al C Al C Al Al N Al C Al C Al C Al Al N Al C Al C Al C Al Al N Al C Al C Al C Al Al N Al C Al C Al C Al Al N Al C Al C Al C Al Al N Al C Al C Al C Al Al N Al C Al C Al C Al Al N Al C Al C Al C Al Al N Al C Al C Al C Al Al N Al C Al C Al C Al Al N Al C Al C Al C Al Al N Al C Al C Al C Al Al N Al C Al C Al C Al Al N Al C Al C Al C Al", "substrate_atoms": 108, "positions_from_the_learned_potential_A": [[-6.32, 4.34, 7.47], [-6.32, 1.53, 7.9], [-4.22, 2.94, 8.41], [-6.32, 5.64, 8.91], [-4.21, 5.59, 9.17], [-6.32, 3.82, 10.0], [-6.32, 0.86, 10.66], [-4.21, 2.65, 11.4], [-6.32, 2.68, 11.6], [-4.21, 5.75, 12.38], [-6.32, 4.24, 12.77], [-6.32, 1.48, 13.17], [-8.43, 4.36, 14.6], [-4.21, 1.35, 15.0], [-6.32, 2.87, 15.39], [-4.21, 5.56, 16.18], [-6.32, 5.52, 16.36], [-4.21, 3.7, 17.07], [-8.43, 0.81, 17.87], [-6.32, 2.64, 18.57], [-8.43, 2.67, 18.75], [-6.32, 5.75, 19.54], [-4.21, 4.24, 19.93], [-4.21, 1.48, 20.33], [-6.32, 4.36, 21.76], [-6.32, 1.35, 22.17], [-4.21, 2.89, 22.44], [-6.34, 5.58, 23.32], [-4.25, 5.49, 23.55], [-6.48, 3.9, 24.52], [-6.35, 0.91, 25.01], [-8.43, 2.5, 26.13], [-6.3, 2.64, 26.06], [-8.43, 5.58, 26.4], [-6.46, 4.18, 27.34], [-5.76, 1.4, 27.52], [-2.11, 4.34, 7.47], [-2.11, 1.53, 7.9], [-0.0, 2.94, 8.41], [-2.11, 5.64, 8.91], [-12.64, 5.59, 9.17], [-2.11, 3.82, 10.0], [-2.11, 0.86, 10.66], [-12.64, 2.65, 11.4], [-2.11, 2.68, 11.6], [-0.0, 5.75, 12.38], [-2.11, 4.24, 12.77], [-2.11, 1.48, 13.17], [-4.21, 4.36, 14.6], [-0.0, 1.35, 15.0], [-2.11, 2.87, 15.39], [-0.0, 5.56, 16.18], [-2.11, 5.52, 16.36], [-0.0, 3.7, 17.07], [-4.21, 0.81, 17.87], [-2.11, 2.64, 18.57], [-4.21, 2.67, 18.75], [-2.11, 5.75, 19.54], [-0.0, 4.24, 19.93], [-0.0, 1.48, 20.33], [-2.11, 4.36, 21.76], [-2.11, 1.35, 22.17], [-0.0, 2.89, 22.44], [-2.11, 5.55, 23.28], [-12.6, 5.5, 23.55], [-2.1, 3.76, 24.26], [-2.11, 0.84, 24.96], [-4.23, 2.72, 25.7], [-2.1, 2.61, 25.91], [-4.2, 5.48, 26.38], [-2.1, 4.2, 26.96], [-2.11, 1.31, 27.45], [-10.53, 4.34, 7.47], [-10.53, 1.53, 7.9], [-8.43, 2.94, 8.41], [-10.53, 5.64, 8.91], [-8.42, 5.59, 9.17], [-10.53, 3.82, 10.0], [-10.53, 0.86, 10.66], [-8.42, 2.65, 11.4], [-10.53, 2.68, 11.6], [-8.43, 5.75, 12.38], [-10.53, 4.24, 12.77], [-10.53, 1.48, 13.17], [-12.64, 4.36, 14.6], [-8.43, 1.35, 15.0], [-10.53, 2.87, 15.39], [-8.43, 5.56, 16.18], [-10.53, 5.52, 16.36], [-8.43, 3.7, 17.07], [-12.64, 0.81, 17.87], [-10.53, 2.64, 18.57], [-12.64, 2.67, 18.75], [-10.53, 5.75, 19.54], [-8.43, 4.24, 19.93], [-8.43, 1.48, 20.33], [-10.53, 4.36, 21.76], [-10.53, 1.35, 22.17], [-8.43, 2.9, 22.41], [-10.51, 5.58, 23.32], [-8.42, 5.59, 23.49], [-10.37, 3.91, 24.53], [-10.5, 0.92, 25.01], [-12.62, 2.71, 25.69], [-10.55, 2.64, 26.07], [-0.01, 5.48, 26.36], [-10.4, 4.18, 27.35], [-11.1, 1.39, 27.52], [-6.85, 2.46, 48.39], [-5.27, 1.46, 48.53], [-5.27, 1.46, 46.47], [-6.85, 2.47, 46.14], [-6.85, 2.45, 44.23], [-5.27, 1.52, 43.23], [-5.27, 3.45, 42.23], [-5.27, 3.43, 40.32], [-5.27, 1.55, 40.01], [-5.27, 3.43, 37.99], [-5.27, 1.55, 37.99], [-5.27, 1.55, 35.97], [-5.27, 3.43, 35.66], [-5.25, 3.45, 33.74], [-5.27, 1.5, 32.78], [-6.84, 2.46, 31.79], [-6.86, 2.49, 29.91], [-5.33, 1.48, 29.41], [-10.01, 2.46, 48.39], [-8.43, 1.46, 48.53], [-8.43, 1.46, 46.47], [-10.01, 2.47, 46.14], [-10.01, 2.45, 44.23], [-8.43, 1.52, 43.23], [-8.43, 3.45, 42.23], [-8.43, 3.43, 40.32], [-8.43, 1.55, 40.01], [-8.43, 3.43, 37.99], [-8.43, 1.55, 37.99], [-8.43, 1.55, 35.97], [-8.43, 3.43, 35.66], [-8.43, 3.46, 33.74], [-8.43, 1.49, 32.76], [-10.02, 2.46, 31.79], [-10.01, 2.49, 29.91], [-8.43, 1.51, 29.66], [-8.43, 5.34, 48.39], [-6.85, 4.34, 48.53], [-6.85, 4.34, 46.47], [-8.43, 5.35, 46.14], [-8.43, 5.34, 44.23], [-6.85, 4.4, 43.23], [-6.85, 0.57, 42.23], [-6.85, 0.55, 40.32], [-6.85, 4.43, 40.01], [-6.85, 0.55, 37.99], [-6.85, 4.43, 37.99], [-6.85, 4.43, 35.97], [-6.85, 0.55, 35.66], [-6.87, 0.54, 33.74], [-6.86, 4.4, 32.75], [-8.43, 5.28, 31.64], [-8.43, 5.35, 29.63], [-6.8, 4.32, 29.39], [-0.53, 2.46, 48.39], [-11.59, 1.46, 48.53], [-11.59, 1.46, 46.47], [-0.53, 2.47, 46.14], [-0.53, 2.45, 44.23], [-11.59, 1.52, 43.23], [-11.59, 3.45, 42.23], [-11.59, 3.43, 40.32], [-11.59, 1.55, 40.01], [-11.59, 3.43, 37.99], [-11.59, 1.55, 37.99], [-11.59, 1.55, 35.97], [-11.59, 3.43, 35.66], [-11.61, 3.45, 33.74], [-11.59, 1.5, 32.78], [-0.53, 2.39, 31.72], [-0.52, 2.44, 29.81], [-11.54, 1.48, 29.41], [-11.59, 5.34, 48.39], [-10.01, 4.34, 48.53], [-10.01, 4.34, 46.47], [-11.59, 5.35, 46.14], [-11.59, 5.34, 44.23], [-10.01, 4.4, 43.23], [-10.01, 0.57, 42.23], [-10.01, 0.55, 40.32], [-10.01, 4.43, 40.01], [-10.01, 0.55, 37.99], [-10.01, 4.43, 37.99], [-10.01, 4.43, 35.97], [-10.01, 0.55, 35.66], [-9.99, 0.55, 33.74], [-10.0, 4.4, 32.75], [-11.58, 5.35, 31.73], [-11.61, 5.36, 29.81], [-10.07, 4.32, 29.39], [-3.69, 2.46, 48.39], [-2.11, 1.46, 48.53], [-2.11, 1.46, 46.47], [-3.69, 2.47, 46.14], [-3.69, 2.45, 44.23], [-2.11, 1.52, 43.23], [-2.11, 3.45, 42.23], [-2.11, 3.43, 40.32], [-2.11, 1.55, 40.01], [-2.11, 3.43, 37.99], [-2.11, 1.55, 37.99], [-2.11, 1.55, 35.97], [-2.11, 3.43, 35.66], [-2.11, 3.43, 33.74], [-2.11, 1.5, 32.78], [-3.69, 2.38, 31.72], [-3.71, 2.44, 29.81], [-2.11, 1.46, 29.36], [-2.11, 5.34, 48.39], [-0.53, 4.34, 48.53], [-0.53, 4.34, 46.47], [-2.11, 5.35, 46.14], [-2.11, 5.34, 44.23], [-0.53, 4.4, 43.23], [-0.53, 0.57, 42.23], [-0.53, 0.55, 40.32], [-0.53, 4.43, 40.01], [-0.53, 0.55, 37.99], [-0.53, 4.43, 37.99], [-0.53, 4.43, 35.97], [-0.53, 0.55, 35.66], [-0.52, 0.55, 33.75], [-0.53, 4.39, 32.76], [-2.11, 5.37, 31.78], [-2.11, 5.37, 29.88], [-0.56, 4.32, 29.69], [-5.27, 5.34, 48.39], [-3.69, 4.34, 48.53], [-3.69, 4.34, 46.47], [-5.27, 5.35, 46.14], [-5.27, 5.34, 44.23], [-3.69, 4.4, 43.23], [-3.69, 0.57, 42.23], [-3.69, 0.55, 40.32], [-3.69, 4.43, 40.01], [-3.69, 0.55, 37.99], [-3.69, 4.43, 37.99], [-3.69, 4.43, 35.97], [-3.69, 0.55, 35.66], [-3.7, 0.55, 33.75], [-3.7, 4.39, 32.76], [-5.28, 5.35, 31.73], [-5.25, 5.36, 29.8], [-3.67, 4.32, 29.7]], "relaxed_positions_A": [[-6.32, 4.34, 7.47], [-6.32, 1.53, 7.9], [-4.22, 2.94, 8.41], [-6.32, 5.64, 8.91], [-4.21, 5.59, 9.17], [-6.32, 3.82, 10.0], [-6.32, 0.86, 10.66], [-4.21, 2.65, 11.4], [-6.32, 2.68, 11.6], [-4.21, 5.75, 12.38], [-6.32, 4.24, 12.77], [-6.32, 1.48, 13.17], [-8.43, 4.36, 14.6], [-4.21, 1.35, 15.0], [-6.32, 2.87, 15.39], [-4.21, 5.56, 16.18], [-6.32, 5.52, 16.36], [-4.21, 3.7, 17.07], [-8.43, 0.81, 17.87], [-6.32, 2.64, 18.57], [-8.43, 2.67, 18.75], [-6.32, 5.75, 19.54], [-4.21, 4.24, 19.93], [-4.21, 1.48, 20.33], [-6.32, 4.36, 21.76], [-6.32, 1.35, 22.17], [-4.22, 2.86, 22.59], [-6.35, 5.55, 23.34], [-4.24, 5.51, 23.53], [-6.39, 3.73, 24.3], [-6.38, 0.84, 25.01], [-8.43, 2.56, 25.94], [-6.3, 2.64, 25.98], [-8.43, 5.73, 26.68], [-6.39, 4.25, 27.07], [-5.88, 1.43, 27.49], [-2.11, 4.34, 7.47], [-2.11, 1.53, 7.9], [-0.0, 2.94, 8.41], [-2.11, 5.64, 8.91], [-12.64, 5.59, 9.17], [-2.11, 3.82, 10.0], [-2.11, 0.86, 10.66], [-12.64, 2.65, 11.4], [-2.11, 2.68, 11.6], [0.0, 5.75, 12.38], [-2.11, 4.24, 12.77], [-2.11, 1.48, 13.17], [-4.21, 4.36, 14.6], [0.0, 1.35, 15.0], [-2.11, 2.87, 15.39], [0.0, 5.56, 16.18], [-2.11, 5.52, 16.36], [0.0, 3.7, 17.07], [-4.21, 0.81, 17.87], [-2.11, 2.64, 18.57], [-4.21, 2.67, 18.75], [-2.11, 5.75, 19.54], [0.0, 4.24, 19.93], [0.0, 1.48, 20.33], [-2.11, 4.36, 21.76], [-2.11, 1.35, 22.17], [0.01, 2.86, 22.59], [-2.11, 5.54, 23.3], [-12.61, 5.51, 23.53], [-2.11, 3.71, 24.21], [-2.11, 0.82, 24.95], [-4.21, 2.64, 25.58], [-2.11, 2.6, 25.9], [-4.2, 5.56, 26.48], [-2.11, 4.21, 26.91], [-2.11, 1.33, 27.43], [-10.53, 4.34, 7.47], [-10.53, 1.53, 7.9], [-8.43, 2.94, 8.41], [-10.53, 5.64, 8.91], [-8.42, 5.59, 9.17], [-10.53, 3.82, 10.0], [-10.53, 0.86, 10.66], [-8.42, 2.65, 11.4], [-10.53, 2.68, 11.6], [-8.43, 5.75, 12.38], [-10.53, 4.24, 12.77], [-10.53, 1.48, 13.17], [-12.64, 4.36, 14.6], [-8.43, 1.35, 15.0], [-10.53, 2.87, 15.39], [-8.43, 5.56, 16.18], [-10.53, 5.52, 16.36], [-8.43, 3.7, 17.07], [-12.64, 0.81, 17.87], [-10.53, 2.64, 18.57], [-12.64, 2.67, 18.75], [-10.53, 5.75, 19.54], [-8.43, 4.24, 19.93], [-8.43, 1.48, 20.33], [-10.53, 4.36, 21.76], [-10.53, 1.35, 22.17], [-8.43, 2.87, 22.55], [-10.5, 5.55, 23.34], [-8.43, 5.54, 23.44], [-10.46, 3.73, 24.3], [-10.48, 0.84, 25.01], [-12.64, 2.64, 25.58], [-10.56, 2.64, 25.99], [-0.02, 5.56, 26.47], [-10.47, 4.25, 27.07], [-10.98, 1.43, 27.49], [-6.85, 2.49, 48.41], [-5.27, 1.5, 48.55], [-5.27, 1.5, 46.5], [-6.85, 2.5, 46.16], [-6.85, 2.49, 44.26], [-5.27, 1.55, 43.26], [-5.27, 3.49, 42.26], [-5.27, 3.47, 40.34], [-5.27, 1.59, 40.03], [-5.27, 3.47, 38.01], [-5.27, 1.59, 38.01], [-5.27, 1.59, 36.0], [-5.27, 3.47, 35.69], [-5.24, 3.49, 33.77], [-5.26, 1.54, 32.79], [-6.83, 2.5, 31.82], [-6.85, 2.53, 29.93], [-5.33, 1.53, 29.44], [-10.01, 2.49, 48.41], [-8.43, 1.5, 48.55], [-8.43, 1.5, 46.5], [-10.01, 2.5, 46.16], [-10.01, 2.49, 44.26], [-8.43, 1.55, 43.26], [-8.43, 3.49, 42.26], [-8.43, 3.47, 40.34], [-8.43, 1.59, 40.03], [-8.43, 3.47, 38.01], [-8.43, 1.59, 38.01], [-8.43, 1.59, 36.0], [-8.43, 3.47, 35.69], [-8.43, 3.51, 33.77], [-8.43, 1.52, 32.76], [-10.03, 2.5, 31.82], [-10.01, 2.53, 29.93], [-8.43, 1.57, 29.73], [-8.43, 5.38, 48.41], [-6.85, 4.38, 48.55], [-6.85, 4.38, 46.5], [-8.43, 5.38, 46.16], [-8.43, 5.37, 44.26], [-6.85, 4.43, 43.26], [-6.85, 0.61, 42.26], [-6.85, 0.58, 40.34], [-6.85, 4.47, 40.03], [-6.85, 0.59, 38.01], [-6.85, 4.47, 38.01], [-6.85, 4.47, 36.0], [-6.85, 0.58, 35.69], [-6.86, 0.59, 33.77], [-6.85, 4.44, 32.76], [-8.43, 5.34, 31.71], [-8.43, 5.4, 29.67], [-6.8, 4.37, 29.54], [-0.53, 2.49, 48.41], [-11.59, 1.5, 48.55], [-11.59, 1.5, 46.5], [-0.53, 2.5, 46.16], [-0.53, 2.49, 44.26], [-11.59, 1.55, 43.26], [-11.59, 3.49, 42.26], [-11.59, 3.47, 40.34], [-11.59, 1.59, 40.03], [-11.59, 3.47, 38.01], [-11.59, 1.59, 38.01], [-11.59, 1.59, 36.0], [-11.59, 3.47, 35.69], [-11.62, 3.49, 33.77], [-11.6, 1.54, 32.79], [-0.53, 2.42, 31.73], [-0.51, 2.47, 29.79], [-11.53, 1.54, 29.44], [-11.59, 5.38, 48.41], [-10.01, 4.38, 48.55], [-10.01, 4.38, 46.5], [-11.59, 5.38, 46.16], [-11.59, 5.37, 44.26], [-10.01, 4.43, 43.26], [-10.01, 0.61, 42.26], [-10.01, 0.58, 40.34], [-10.01, 4.47, 40.03], [-10.01, 0.59, 38.01], [-10.01, 4.47, 38.01], [-10.01, 4.47, 36.0], [-10.01, 0.58, 35.69], [-10.0, 0.59, 33.77], [-10.01, 4.44, 32.76], [-11.59, 5.39, 31.75], [-11.61, 5.41, 29.81], [-10.06, 4.37, 29.53], [-3.69, 2.49, 48.41], [-2.11, 1.5, 48.55], [-2.11, 1.5, 46.5], [-3.69, 2.5, 46.16], [-3.69, 2.49, 44.26], [-2.11, 1.55, 43.26], [-2.11, 3.49, 42.26], [-2.11, 3.47, 40.34], [-2.11, 1.59, 40.03], [-2.11, 3.47, 38.01], [-2.11, 1.59, 38.01], [-2.11, 1.59, 36.0], [-2.11, 3.47, 35.69], [-2.11, 3.48, 33.76], [-2.11, 1.54, 32.78], [-3.69, 2.42, 31.73], [-3.71, 2.47, 29.79], [-2.11, 1.5, 29.39], [-2.11, 5.38, 48.41], [-0.53, 4.38, 48.55], [-0.53, 4.38, 46.5], [-2.11, 5.38, 46.16], [-2.11, 5.37, 44.26], [-0.53, 4.43, 43.26], [-0.53, 0.61, 42.26], [-0.53, 0.58, 40.34], [-0.53, 4.47, 40.03], [-0.53, 0.59, 38.01], [-0.53, 4.47, 38.01], [-0.53, 4.47, 36.0], [-0.53, 0.58, 35.69], [-0.53, 0.6, 33.78], [-0.53, 4.43, 32.76], [-2.11, 5.4, 31.79], [-2.11, 5.4, 29.87], [-0.55, 4.36, 29.7], [-5.27, 5.38, 48.41], [-3.69, 4.38, 48.55], [-3.69, 4.38, 46.5], [-5.27, 5.38, 46.16], [-5.27, 5.37, 44.26], [-3.69, 4.43, 43.26], [-3.69, 0.61, 42.26], [-3.69, 0.58, 40.34], [-3.69, 4.47, 40.03], [-3.69, 0.59, 38.01], [-3.69, 4.47, 38.01], [-3.69, 4.47, 36.0], [-3.69, 0.58, 35.69], [-3.69, 0.6, 33.78], [-3.69, 4.43, 32.76], [-5.27, 5.39, 31.75], [-5.25, 5.41, 29.81], [-3.67, 4.36, 29.7]], "largest_force_eV_per_A": 0.028}, "notes_on_the_results": {"warnings": ["In the slab of Al₅C₃N, the elements' potentials have shifted from the bulk's by amounts that differ by 0.35 eV, and their mean places its edges."]}, "run_times": ["structure search with the learned potential PET-MAD and D3 (252 atoms): 484 s on 16 vCPUs (Intel Xeon).", "r²SCAN+rVV10 potentials and edges of a bulk crystal in our DFT code, 2 runs (12 to 18 atoms): 6 to 10 s each on 16 vCPUs (AMD EPYC).", "HSE06 band edges of a bulk crystal in our DFT code, 2 runs (12 to 18 atoms): 8 to 31 s each on 16 vCPUs (AMD EPYC, Intel Xeon).", "r²SCAN+rVV10 relaxation of a slab in our DFT code, 6 runs (108 to 252 atoms): 128 to 3,707 s each on 16 vCPUs (Intel Xeon).", "r²SCAN+rVV10 single point of a slab in our DFT code, 5 runs (108 to 252 atoms): 43 to 634 s each on 16 vCPUs (AMD EPYC, Intel Xeon)."]}